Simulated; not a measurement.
{"formula": "NaCeIrH6", "space_group": "F-43m", "property": "magnetic ground state among collinear orders", "method": {"name": "r²SCAN", "program": "dft", "known_error": "On compounds of Ce, Yb and the actinides in our tests, it told rightly whether a magnet has a net moment or is an antiferromagnet in 29 of 41, and gave moments to 30 of 43 that have no magnetic order. Its competing phases and elements may have used any of our builds. Put on one zero, their energies agreed within 0.13 meV per atom in nine of ten, but about one magnetic run in fifty ended in another state."}, "notes": ["The moments are spins alone, and a site's is that within a sphere whose radius is about 0.4 of its atom's shortest bond.", "The values with spin–orbit coupling rest on a further run, with no atom moved and the spins started along c. All the others leave it out. A small change in Ce's spin doesn't show that the coupling matters little.", "r²SCAN leaves the 4f electron of trivalent Ce at the Fermi level, which can make an insulator a metal. A partly filled 4f shell has several states in r²SCAN, and a calculation can end in one that is up to 0.1 eV per atom above the lowest.", "r²SCAN can give a metal moments that are too large, or that the real one lacks, and can choose the wrong order.", "The moment on Ce is the spin alone, without the orbital moment, which opposes the spin and is usually larger."], "caution": "Some of these results are doubtful; see the notes after them.", "values": {"magnetic_order": "antiferromagnetic", "kind_of_order_is_decided_in_this_method": true, "net_moment_μB_per_formula_unit": 0.0, "site_moments_μB": {"Ce": [1.16, -1.16], "Ir": [0.03, -0.03]}, "with_spin_orbit": {"sizes_of_spin_moments_μB": {"Ce": 1.15}}, "without_it_on_the_same_k_points": {"sizes_of_spin_moments_μB": {"Ce": 1.17}}, "list_of_orders": [{"order": "the ground state's order (spins opposed in half of the Ce–Ce pairs at 5.18 Å and all at 7.33 Å)", "energy_meV_per_magnetic_atom": -10.1}, {"order": "spins opposed in 2/3 of the Ce–Ce pairs at 5.18 Å and none at 7.33 Å", "energy_meV_per_magnetic_atom": -7.0}, {"order": "spins opposed in 2/3 of the Ce–Ce pairs at 5.18 Å and 1/3 at 7.33 Å", "energy_meV_per_magnetic_atom": -4.5}, {"order": "parallel spins", "energy_meV_per_magnetic_atom": 0}]}, "structure": {"cell": {"a": 7.329}, "sites": [["Na", "4a", 0, 0, 0], ["Ce", "4b", 0.5, 0.5, 0.5], ["Ir", "4c", 0.25, 0.25, 0.25], ["H", "24g", 0.0182, 0.25, 0.25]], "relaxed_in": "r²SCAN", "starting_structure": "a guess, made by putting other elements into another crystal's structure, and relaxing or resizing it with learned potentials"}, "ground_state": {"method": "r²SCAN", "program": "dft", "energy_above_hull_meV_per_atom": 2}, "notes_on_the_results": {"notes": ["By their coarse meshes of k-points, the list's energies can be several meV off.", "Spins are opposed in half of the Ce–Ce pairs at 5.18 Å and in all at 7.33 Å. The spins form alternating (111) layers, 4.2 Å apart.", "This is the lowest state found from five collinear starts. The list's distances and energies, per Ce, are from rougher runs with fewer k-points, on the structure relaxed from parallel spins. With the full k-points, and relaxed only where that promised a gain, this state lies 12.3 meV per Ce below parallel spins. Relaxing this order promised next to no gain, so its structure is the one to which the parallel start relaxed. The list leaves out the state without moments, which lies at +565."]}}